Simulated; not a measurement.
{"material": "P-3m1 GeSb₄Te₇(0001) on P-1 HfZrO₄(001) [baddeleyite (001)]", "family": "junctions of semiconductors and insulators", "design": {"substrate": "HfZrO4", "film": "GeSb4Te7", "fit": 1}, "method": "Our DFT code. r²SCAN+rVV10 with PAW at 480 eV and a dipole correction, on two stoichiometric slabs that meet at one interface, in vacuum. A metal's slab is about 12 Å thick, and another's about 18 to 22 Å, or less in the densest crystals. The learned potential PET-MAD, with D3, thins the strained film, relaxes each slab's far face, and searches the placings of a few stored endings. It moves a magnetic metal, and some other magnets, only as a whole, and those thin as a usual metal does. For up to three pairs of endings, DFT then relaxes up to 6 Å on each side of the interface, with the rest of the film rigid, and the same atoms of each slab alone. The values are those of the pair with the highest work of separation less the cost of its two cuts, which is the potential's less what the bare slabs gain in DFT. Band edges are the unstrained bulk crystals' in HSE06, plus spin–orbit shifts from r²SCAN in VASP where an element is as heavy as Cu (in a magnet, only with Se, Br, Te or I). They are lined up by the atoms' potentials in each slab's middle, and followed to the interface along any field there. Where a metal's carriers enter r²SCAN's own bands, they are read just behind the relaxed atoms. The crystals were relaxed once beforehand in VASP's r²SCAN+rVV10, and PET-MAD ranked their faces.", "check_against_measurements": {"summary": "The valence offsets were compared with published measurements on 103 pairs, whatever face was measured, and the conduction offsets on 40, many of them derived from measured gaps. They were 0.91 and 0.93 eV off (root mean square). Half of the valence offsets were within 0.38 eV, but 19 missed by over 1 eV, and the worst by 3.9 eV. Sorted afterwards, those with a face that is said to be made neutral by a partly filled plane, or with a warning of a field, did no better than predicting no change, and those with a gap of over 6 eV were about 1.2 eV off. The work and the dipole are unchecked. About a fifth of the library was added after this comparison: most of its magnets, ordered alloys and semimetals, every crystal of over 24 atoms, and those with Pr, Nd or a noble gas.", "properties": {"valence offset": {"bar": "missed, with a mean error in a change of 0.92 eV, against a bar of 0.35 and 1.76 for predicting no change", "least_change_taken_as_resolved": "0.95 eV"}, "conduction offset": {"bar": "missed, with a mean error in a change of 0.70 eV, against a bar of 0.35 and 1.42 for predicting no change", "least_change_taken_as_resolved": "0.95 eV"}}}, "no_result": "The band edges of bulk GeSb₄Te₇ couldn't be calculated, so no DFT was run on the interface. The electrons did not reach self-consistency.", "run_times": ["structure search with the learned potential PET-MAD and D3 (204 atoms): 457 s on 16 vCPUs (AMD EPYC).", "r²SCAN+rVV10 potentials and edges of a bulk crystal in our DFT code, 2 runs (12 atoms): 6 to 17 s each on 16 vCPUs (AMD EPYC).", "HSE06 band edges of a bulk crystal in our DFT code, 2 runs (12 atoms): 9 to 36 s each on 16 vCPUs (AMD EPYC)."]}